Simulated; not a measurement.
{"material": "Cm ScAl₃N₄(010) [wurtzite (11-20)] on P-3m1 Tm₂O₂S(0001)", "family": "junctions of semiconductors and insulators", "design": {"substrate": "Tm2O2S", "film": "ScAl3N4", "fit": 1}, "method": "One abrupt interface between two stoichiometric slabs in vacuum, at 0 K, with the film strained to the substrate. Indices are on the axes of each space group's standard setting. Each crystal was relaxed beforehand in r²SCAN+rVV10 in VASP. The learned potential PET-MAD ranked its faces and endings, and with D3 chose the arrangement, and but for magnetic metals and some other magnets set the film's thinning and inner displacements and each slab's far face, which DFT holds as they are. r²SCAN+rVV10 in our DFT code (PAW, 480 eV, dipole correction) relaxed up to 6 Å on each side of the interface, and the same atoms of each slab alone, for up to three pairs of endings. The values are those of the pair with the highest work of separation less the cost of its two cuts, which is the potential's less what the bare slabs gain in DFT. Band edges are those of the unstrained bulk crystals in HSE06, plus any spin–orbit shift from r²SCAN in VASP, lined up by the atoms' potentials in each slab's middle, and followed to the interface along any field there.", "check_against_measurements": {"summary": "The valence offsets were compared with published measurements on 103 pairs, whatever face was measured, and the conduction offsets on 40, many of them derived from measured gaps. They were 0.91 and 0.93 eV off (root mean square). Half of the valence offsets were within 0.38 eV, but 19 missed by over 1 eV, and the worst by 3.9 eV. Sorted afterwards, those with a face that is said to be made neutral by a partly filled plane, or with a warning of a field, did no better than predicting no change, and those with a gap of over 6 eV were about 1.2 eV off. The work and the dipole are unchecked. About a fifth of the library was added after this comparison: most of its magnets, ordered alloys and semimetals, every crystal of over 24 atoms, and those with Pr, Nd or a noble gas.", "properties": {"valence offset": {"bar": "missed, with a mean error in a change of 0.92 eV, against a bar of 0.35 and 1.76 for predicting no change", "least_change_taken_as_resolved": "0.95 eV"}, "conduction offset": {"bar": "missed, with a mean error in a change of 0.70 eV, against a bar of 0.35 and 1.42 for predicting no change", "least_change_taken_as_resolved": "0.95 eV"}}}, "known_limit": "Where our DFT code holds a lanthanide's 4f shell in the core, it uses pslibrary's PAW files with an added f projector. That projector was set by agreement with VASP, so a repeat in VASP isn't wholly independent. Our DFT code often warns that a k-mesh, which is shifted off Γ, lacks the crystal's symmetry. For 107 bulk crystals with that warning, the HSE06 gaps were within 0.1 eV of VASP's. Its effect on the slabs is untested.", "warnings": ["The 4f electrons of Tm are held in the core, as for a trivalent atom, by pslibrary's PAW files with an added f projector that was set by agreement with VASP.", "ScAl₃N₄ is a small ordered cell, which stands for a crystal whose mixed atoms are usually disordered. Its gap and band edges may differ from a random one's by a few tenths of an eV.", "Nothing tests how far the two crystals would react in time, or whether this interface could be grown. Other faces, endings or oxygen contents can give very different values."], "caution": "Some of these results are doubtful; see the notes after them.", "substrate": {"formula": "Tm2O2S", "space_group": "P-3m1", "lattice_lengths_A": [3.705, 3.705, 6.474], "face": "(0001)", "cells_in_the_ending": 1, "outer_planes_before_relaxing": "O, Tm at 0.6 Å, S at 2.4 Å", "on_the_relaxed_bare_face": "each element's outermost atom lies at a depth of 0.0 Å for O, 0.6 Å for Tm and 2.4 Å for S", "hse06_gap_eV": 4.13, "r2scan_rvv10_gap_without_spin_orbit_coupling_eV": 3.45, "spin_orbit_coupling_included": true, "bare_ionisation_energy_eV": 5.89, "bare_electron_affinity_eV": 1.76}, "film": {"formula": "ScAl3N4", "space_group": "Cm", "lattice_lengths_A": [11.554, 3.202, 5.592], "face": "(010)", "cells_in_the_ending": 1, "outer_planes_before_relaxing": "ScAl₃N₄, ScAl₃N₄ at 1.6 Å", "on_the_relaxed_bare_face": "each element's outermost atom lies at a depth of 0.0 Å for Sc, 0.0 Å for N and 0.4 Å for Al", "note": "The lattice lengths are the unstrained crystal's, and the bare levels the strained film's.", "hse06_gap_eV": 5.04, "r2scan_rvv10_gap_without_spin_orbit_coupling_eV": 4.23, "spin_orbit_coupling_included": false, "bare_ionisation_energy_eV": 6.03, "bare_electron_affinity_eV": 0.99}, "fit": "2 cells of ScAl₃N₄(010) on 9 of Tm₂O₂S(0001), with [102] along [11-20], in 107.0 Å² and 327 atoms; the film is strained by −0.6% and −4.8% in the plane and +2.5% along its normal", "values": {"valence_offset_eV": -0.17, "conduction_offset_eV": 0.74, "work_of_separation_J_per_m2": 1.95, "shortest_distance_across_A": 1.8, "interface_dipole_eV": -0.03, "alignment": "straddling (type I), with the lower conduction edge in Tm₂O₂S and the higher valence edge in Tm₂O₂S"}, "standard_errors": {}, "definitions": {"valence_offset_eV": "The film's valence edge less the substrate's.", "conduction_offset_eV": "The film's conduction edge less the substrate's.", "work_of_separation_J_per_m2": "The energy to part the interface into two relaxed slabs, with the film still strained.", "shortest_distance_across_A": "The shortest distance between an atom of the substrate and one of the film.", "interface_dipole_eV": "How far joining raises the film's levels against the substrate's, from where a common vacuum level puts them."}, "search": ["the learned potential PET-MAD, with D3's dispersion, relaxed 32 placings, and has a work of separation of 1.91 J/m² for this one", "Tm₂O₂S ends, before relaxing and in one cell of its face, in O, Tm at 0.6 Å, S at 2.4 Å", "ScAl₃N₄ ends, before relaxing and in one cell of its face, in ScAl₃N₄, ScAl₃N₄ at 1.6 Å", "ScAl₃N₄'s indices are on its ordered cell's axes, and its (010) is the (11-20) face of its parent wurtzite", "the potential has no spin, and was given Y in place of Tm"], "other_endings": [], "bonding": "shortest distance across 1.80 Å (Al–O, the film's atom first); contacts within 1.17 times their covalent radii and 0.7 Å of both atoms' shortest: Al–O 5.6 per nm² at 1.80–1.93 Å, Sc–O 2.8 per nm² at 2.05–2.53 Å, N–Tm 8.4 per nm² at 2.30–2.77 Å", "structure": {"cell_A": [[11.116, 0.0, 0.0], [-5.558, 9.627, 0.0], [0.0, 0.0, 51.84]], "symbols": "O Tm S Tm O O Tm S Tm O O Tm S Tm O O Tm S Tm O O Tm S Tm O O Tm S Tm O O Tm S Tm O O Tm S Tm O O Tm S Tm O O Tm S Tm O O Tm S Tm O O Tm S Tm O O Tm S Tm O O Tm S Tm O O Tm S Tm O O Tm S Tm O O Tm S Tm O O Tm S Tm O O Tm S Tm O O Tm S Tm O O Tm S Tm O O Tm S Tm O O Tm S Tm O O Tm S Tm O O Tm S Tm O O Tm S Tm O O Tm S Tm O Sc Al Al Al N N N N Sc Al Al Al N N N N Sc Al Al Al N N N N Sc Al Al Al N N N N Sc Al Al Al N N N N Sc Al Al Al N N N N Sc Al Al Al N N N N Sc Al Al Al N N N N Sc Al Al Al N N N N Sc Al Al Al N N N N Sc Al Al Al N N N N Sc Al Al Al N N N N Sc Al Al Al N N N N Sc Al Al Al N N N N Sc Al Al Al N N N N Sc Al Al Al N N N N Sc Al Al Al N N N N Sc Al Al Al N N N N Sc Al Al Al N N N N Sc Al Al Al N N N N Sc Al Al Al N N N N Sc Al Al Al N N N N Sc Al Al Al N N N N Sc Al Al Al N N N N", "substrate_atoms": 135, "positions_from_the_learned_potential_A": [[-0.0, 2.14, 6.82], [1.85, 1.07, 7.44], [11.12, 0.0, 9.34], [-0.0, 2.14, 11.23], [1.85, 1.07, 11.85], [0.0, 2.14, 13.52], [1.85, 1.07, 14.08], [0.0, 0.0, 15.92], [0.0, 2.14, 17.76], [1.85, 1.07, 18.32], [-0.02, 2.14, 20.09], [1.84, 1.08, 20.68], [5.51, 9.6, 22.57], [-0.44, 1.92, 24.72], [0.14, 0.05, 25.52], [-1.85, 5.35, 6.82], [-0.0, 4.28, 7.44], [9.26, 3.21, 9.34], [-1.86, 5.35, 11.23], [0.0, 4.28, 11.85], [-1.85, 5.35, 13.52], [0.0, 4.28, 14.08], [-1.85, 3.21, 15.92], [-1.85, 5.35, 17.76], [0.0, 4.28, 18.32], [-1.83, 5.36, 20.09], [0.01, 4.29, 20.68], [-1.79, 3.3, 22.68], [-1.58, 5.64, 24.65], [1.28, 3.14, 25.4], [-3.71, 8.56, 6.82], [-1.85, 7.49, 7.44], [7.41, 6.42, 9.34], [-3.71, 8.56, 11.23], [-1.85, 7.49, 11.85], [-3.71, 8.56, 13.52], [-1.85, 7.49, 14.08], [-3.71, 6.42, 15.92], [-3.71, 8.56, 17.76], [-1.85, 7.49, 18.32], [-3.7, 8.56, 20.08], [-1.84, 7.5, 20.67], [-3.54, 6.46, 22.54], [-3.91, 8.36, 24.6], [-1.78, 7.72, 25.31], [3.7, 2.14, 6.82], [5.56, 1.07, 7.44], [3.7, 0.0, 9.34], [3.7, 2.14, 11.23], [5.56, 1.07, 11.85], [3.71, 2.14, 13.52], [5.56, 1.07, 14.08], [-1.85, 9.63, 15.92], [3.71, 2.14, 17.76], [5.56, 1.07, 18.32], [3.7, 2.11, 20.06], [5.56, 1.04, 20.62], [3.6, 0.01, 22.7], [3.33, 2.16, 24.51], [5.38, 1.54, 24.95], [1.85, 5.35, 6.82], [3.7, 4.28, 7.44], [1.85, 3.21, 9.34], [1.85, 5.35, 11.23], [3.71, 4.28, 11.85], [1.85, 5.35, 13.52], [3.71, 4.28, 14.08], [1.85, 3.21, 15.92], [1.85, 5.35, 17.76], [3.71, 4.28, 18.32], [1.83, 5.37, 20.06], [3.68, 4.27, 20.6], [1.84, 3.23, 22.48], [2.02, 5.16, 24.59], [4.07, 4.26, 24.9], [-0.0, 8.56, 6.82], [1.85, 7.49, 7.44], [-0.0, 6.42, 9.34], [-0.0, 8.56, 11.23], [1.85, 7.49, 11.85], [0.0, 8.56, 13.52], [1.85, 7.49, 14.08], [0.0, 6.42, 15.92], [0.0, 8.56, 17.76], [1.85, 7.49, 18.32], [-0.01, 8.54, 20.07], [1.85, 7.5, 20.67], [0.07, 6.43, 22.69], [0.04, 8.86, 24.68], [1.81, 7.44, 25.24], [7.41, 2.14, 6.82], [9.26, 1.07, 7.44], [7.41, 0.0, 9.34], [7.41, 2.14, 11.23], [9.26, 1.07, 11.85], [7.41, 2.14, 13.52], [9.26, 1.07, 14.08], [1.85, 9.63, 15.92], [7.41, 2.14, 17.76], [9.26, 1.07, 18.32], [7.43, 2.13, 20.07], [9.26, 1.06, 20.68], [7.33, 0.0, 22.55], [7.25, 2.39, 24.25], [8.63, 0.92, 25.01], [5.56, 5.35, 6.82], [7.41, 4.28, 7.44], [5.56, 3.21, 9.34], [5.56, 5.35, 11.23], [7.41, 4.28, 11.85], [5.56, 5.35, 13.52], [7.41, 4.28, 14.08], [5.56, 3.21, 15.92], [5.56, 5.35, 17.76], [7.41, 4.28, 18.32], [5.58, 5.37, 20.08], [7.43, 4.28, 20.6], [5.55, 3.14, 22.3], [5.67, 5.22, 23.87], [7.76, 4.46, 25.24], [3.7, 8.56, 6.82], [5.56, 7.49, 7.44], [3.7, 6.42, 9.34], [3.7, 8.56, 11.23], [5.56, 7.49, 11.85], [3.71, 8.56, 13.52], [5.56, 7.49, 14.08], [3.71, 6.42, 15.92], [3.71, 8.56, 17.76], [5.56, 7.49, 18.32], [3.7, 8.56, 20.08], [5.55, 7.51, 20.64], [3.65, 6.41, 22.51], [3.74, 8.45, 24.59], [5.43, 7.01, 24.9], [1.99, 1.24, 45.02], [2.89, 3.88, 44.44], [5.78, 3.81, 44.6], [10.05, 1.46, 44.59], [1.28, 3.13, 44.74], [4.3, 2.76, 44.69], [8.45, 0.73, 44.99], [0.28, 0.3, 44.71], [4.72, 6.17, 43.31], [5.75, 8.93, 43.17], [-2.4, 8.46, 43.19], [4.39, 1.66, 43.17], [4.03, 8.1, 43.17], [-4.06, 7.5, 43.15], [2.83, 0.65, 43.28], [5.71, 0.31, 43.11], [1.92, 1.31, 41.58], [2.91, 4.11, 41.5], [5.94, 3.7, 41.53], [9.95, 1.66, 41.51], [1.22, 3.25, 41.53], [4.27, 2.71, 41.53], [8.36, 0.69, 41.59], [0.13, 0.27, 41.52], [4.67, 6.13, 39.91], [5.68, 8.92, 39.9], [-2.4, 8.51, 39.91], [4.39, 1.68, 39.9], [3.99, 8.06, 39.91], [-4.07, 7.54, 39.9], [2.82, 0.68, 39.91], [5.66, 0.27, 39.91], [1.89, 1.31, 38.26], [2.9, 4.11, 38.26], [5.94, 3.7, 38.26], [9.95, 1.68, 38.26], [1.21, 3.25, 38.26], [4.27, 2.73, 38.26], [8.38, 0.68, 38.26], [0.11, 0.27, 38.26], [4.67, 6.13, 36.62], [5.68, 8.92, 36.62], [-2.4, 8.51, 36.62], [4.39, 1.68, 36.62], [3.99, 8.06, 36.62], [-4.07, 7.54, 36.62], [2.82, 0.68, 36.62], [5.66, 0.27, 36.62], [1.89, 1.31, 34.98], [2.9, 4.11, 34.98], [5.94, 3.7, 34.98], [9.95, 1.68, 34.98], [1.21, 3.25, 34.98], [4.27, 2.73, 34.98], [8.38, 0.68, 34.98], [0.11, 0.27, 34.98], [4.67, 6.13, 33.34], [5.68, 8.92, 33.34], [-2.4, 8.51, 33.34], [4.39, 1.68, 33.34], [3.99, 8.06, 33.34], [-4.07, 7.54, 33.34], [2.82, 0.68, 33.34], [5.66, 0.27, 33.34], [1.94, 1.32, 31.65], [2.92, 4.1, 31.72], [5.92, 3.69, 31.72], [9.96, 1.68, 31.72], [1.22, 3.25, 31.71], [4.25, 2.7, 31.7], [8.39, 0.67, 31.7], [0.15, 0.3, 31.74], [4.76, 6.1, 30.0], [5.74, 8.95, 30.12], [-2.42, 8.47, 30.07], [4.39, 1.65, 30.06], [4.08, 8.02, 30.18], [-4.08, 7.48, 30.07], [2.83, 0.65, 29.95], [5.71, 0.29, 30.12], [2.11, 1.34, 28.17], [2.91, 4.13, 28.44], [5.91, 3.61, 28.46], [10.08, 1.74, 28.48], [1.24, 3.22, 28.46], [4.25, 2.67, 28.41], [8.58, 0.63, 28.56], [0.25, 0.38, 28.54], [4.55, 6.04, 26.65], [5.65, 8.85, 27.12], [-2.22, 8.56, 26.92], [4.99, 1.53, 26.84], [3.99, 8.01, 26.99], [-3.94, 7.8, 26.98], [3.18, 0.76, 26.38], [0.32, 9.5, 26.91], [-0.79, 6.06, 45.02], [0.11, 8.69, 44.44], [3.01, 8.62, 44.6], [7.27, 6.28, 44.59], [-1.5, 7.95, 44.74], [1.52, 7.57, 44.69], [5.67, 5.55, 44.99], [-2.5, 5.11, 44.71], [7.5, 1.36, 43.31], [8.53, 4.11, 43.17], [0.38, 3.65, 43.19], [1.61, 6.47, 43.17], [6.81, 3.29, 43.17], [-1.28, 2.69, 43.15], [0.05, 5.47, 43.28], [2.93, 5.12, 43.11], [-0.86, 6.12, 41.58], [0.14, 8.92, 41.5], [3.16, 8.52, 41.53], [7.17, 6.48, 41.51], [-1.56, 8.06, 41.53], [1.49, 7.53, 41.53], [5.58, 5.5, 41.59], [-2.65, 5.09, 41.52], [7.45, 1.31, 39.91], [8.46, 4.11, 39.9], [0.38, 3.7, 39.91], [1.61, 6.5, 39.9], [6.77, 3.25, 39.91], [-1.29, 2.73, 39.9], [0.04, 5.5, 39.91], [2.89, 5.09, 39.91], [-0.89, 6.13, 38.26], [0.12, 8.92, 38.26], [3.16, 8.51, 38.26], [7.17, 6.5, 38.26], [-1.57, 8.06, 38.26], [1.49, 7.54, 38.26], [5.6, 5.5, 38.26], [-2.67, 5.09, 38.26], [7.45, 1.31, 36.62], [8.46, 4.11, 36.62], [0.38, 3.7, 36.62], [1.61, 6.5, 36.62], [6.77, 3.25, 36.62], [-1.29, 2.73, 36.62], [0.04, 5.5, 36.62], [2.89, 5.09, 36.62], [-0.89, 6.13, 34.98], [0.12, 8.92, 34.98], [3.16, 8.51, 34.98], [7.17, 6.5, 34.98], [-1.57, 8.06, 34.98], [1.49, 7.54, 34.98], [5.6, 5.5, 34.98], [-2.67, 5.09, 34.98], [7.45, 1.31, 33.34], [8.46, 4.11, 33.34], [0.38, 3.7, 33.34], [1.61, 6.5, 33.34], [6.77, 3.25, 33.34], [-1.29, 2.73, 33.34], [0.04, 5.5, 33.34], [2.89, 5.09, 33.34], [-0.87, 6.13, 31.67], [0.13, 8.92, 31.72], [3.16, 8.5, 31.73], [7.17, 6.49, 31.72], [-1.57, 8.06, 31.71], [1.48, 7.52, 31.72], [5.6, 5.49, 31.7], [-2.66, 5.1, 31.71], [7.49, 1.36, 30.06], [8.46, 4.13, 30.08], [0.39, 3.68, 30.09], [1.61, 6.42, 30.12], [6.76, 3.28, 30.11], [-1.3, 2.76, 30.1], [0.01, 5.47, 29.97], [2.94, 5.08, 30.1], [-0.9, 6.02, 28.25], [0.18, 8.81, 28.61], [3.22, 8.44, 28.61], [7.17, 6.51, 28.34], [-1.49, 7.96, 28.52], [1.53, 7.52, 28.6], [5.62, 5.43, 28.23], [-2.72, 5.04, 28.36], [7.72, 0.85, 26.85], [8.25, 3.8, 26.94], [0.46, 3.8, 26.88], [1.62, 6.71, 26.92], [6.76, 2.67, 27.07], [-1.22, 2.83, 26.83], [0.02, 5.58, 26.36], [2.71, 5.25, 26.97]], "relaxed_positions_A": [[-0.0, 2.14, 6.82], [1.85, 1.07, 7.44], [11.12, 0.0, 9.34], [-0.0, 2.14, 11.23], [1.85, 1.07, 11.85], [0.0, 2.14, 13.52], [1.85, 1.07, 14.08], [0.0, 0.0, 15.92], [0.0, 2.14, 17.76], [1.85, 1.07, 18.32], [-0.02, 2.14, 20.01], [1.84, 1.08, 20.6], [5.51, 9.59, 22.44], [-0.47, 1.89, 24.59], [0.15, 0.04, 25.34], [-1.85, 5.35, 6.82], [-0.0, 4.28, 7.44], [9.26, 3.21, 9.34], [-1.86, 5.35, 11.23], [0.0, 4.28, 11.85], [-1.85, 5.35, 13.52], [0.0, 4.28, 14.08], [-1.85, 3.21, 15.92], [-1.85, 5.35, 17.76], [0.0, 4.28, 18.32], [-1.83, 5.36, 20.01], [0.01, 4.28, 20.59], [-1.8, 3.26, 22.53], [-1.56, 5.69, 24.5], [1.27, 3.11, 25.22], [-3.71, 8.56, 6.82], [-1.85, 7.49, 7.44], [7.41, 6.42, 9.34], [-3.71, 8.56, 11.23], [-1.85, 7.49, 11.85], [-3.71, 8.56, 13.52], [-1.85, 7.49, 14.08], [-3.71, 6.42, 15.92], [-3.71, 8.56, 17.76], [-1.85, 7.49, 18.32], [-3.7, 8.55, 20.01], [-1.85, 7.49, 20.58], [-3.56, 6.44, 22.43], [-3.94, 8.32, 24.46], [-1.76, 7.74, 25.12], [3.7, 2.14, 6.82], [5.56, 1.07, 7.44], [3.7, 0.0, 9.34], [3.7, 2.14, 11.23], [5.56, 1.07, 11.85], [3.71, 2.14, 13.52], [5.56, 1.07, 14.08], [-1.85, 9.63, 15.92], [3.71, 2.14, 17.76], [5.56, 1.07, 18.32], [3.7, 2.11, 19.98], [5.56, 1.04, 20.55], [3.6, 0.02, 22.56], [3.36, 2.15, 24.36], [5.4, 1.55, 24.77], [1.85, 5.35, 6.82], [3.7, 4.28, 7.44], [1.85, 3.21, 9.34], [1.85, 5.35, 11.23], [3.71, 4.28, 11.85], [1.85, 5.35, 13.52], [3.71, 4.28, 14.08], [1.85, 3.21, 15.92], [1.85, 5.35, 17.76], [3.71, 4.28, 18.32], [1.83, 5.36, 19.98], [3.67, 4.27, 20.52], [1.87, 3.23, 22.34], [2.0, 5.11, 24.47], [4.05, 4.27, 24.71], [-0.0, 8.56, 6.82], [1.85, 7.49, 7.44], [-0.0, 6.42, 9.34], [-0.0, 8.56, 11.23], [1.85, 7.49, 11.85], [0.0, 8.56, 13.52], [1.85, 7.49, 14.08], [0.0, 6.42, 15.92], [0.0, 8.56, 17.76], [1.85, 7.49, 18.32], [-0.03, 8.54, 20.0], [1.83, 7.5, 20.57], [0.07, 6.42, 22.54], [0.05, 8.88, 24.52], [1.82, 7.44, 25.06], [7.41, 2.14, 6.82], [9.26, 1.07, 7.44], [7.41, 0.0, 9.34], [7.41, 2.14, 11.23], [9.26, 1.07, 11.85], [7.41, 2.14, 13.52], [9.26, 1.07, 14.08], [1.85, 9.63, 15.92], [7.41, 2.14, 17.76], [9.26, 1.07, 18.32], [7.44, 2.14, 19.99], [9.26, 1.06, 20.6], [7.33, 0.0, 22.41], [7.25, 2.45, 24.16], [8.63, 0.93, 24.83], [5.56, 5.35, 6.82], [7.41, 4.28, 7.44], [5.56, 3.21, 9.34], [5.56, 5.35, 11.23], [7.41, 4.28, 11.85], [5.56, 5.35, 13.52], [7.41, 4.28, 14.08], [5.56, 3.21, 15.92], [5.56, 5.35, 17.76], [7.41, 4.28, 18.32], [5.58, 5.37, 20.01], [7.44, 4.27, 20.53], [5.58, 3.14, 22.19], [5.52, 5.28, 23.61], [7.9, 4.43, 25.09], [3.7, 8.56, 6.82], [5.56, 7.49, 7.44], [3.7, 6.42, 9.34], [3.7, 8.56, 11.23], [5.56, 7.49, 11.85], [3.71, 8.56, 13.52], [5.56, 7.49, 14.08], [3.71, 6.42, 15.92], [3.71, 8.56, 17.76], [5.56, 7.49, 18.32], [3.7, 8.56, 20.0], [5.55, 7.52, 20.55], [3.6, 6.43, 22.36], [3.73, 8.46, 24.47], [5.42, 7.01, 24.71], [2.0, 1.24, 44.86], [2.9, 3.88, 44.28], [5.79, 3.81, 44.44], [10.06, 1.47, 44.42], [1.29, 3.13, 44.57], [4.31, 2.76, 44.53], [8.46, 0.73, 44.83], [0.29, 0.3, 44.55], [4.73, 6.18, 43.15], [5.76, 8.93, 43.01], [-2.39, 8.46, 43.02], [4.4, 1.66, 43.0], [4.04, 8.1, 43.0], [-4.05, 7.5, 42.99], [2.84, 0.65, 43.11], [5.72, 0.31, 42.95], [1.92, 1.31, 41.42], [2.92, 4.11, 41.33], [5.95, 3.7, 41.37], [9.96, 1.66, 41.34], [1.23, 3.25, 41.37], [4.28, 2.71, 41.37], [8.37, 0.69, 41.43], [0.14, 0.27, 41.35], [4.68, 6.13, 39.74], [5.69, 8.92, 39.74], [-2.39, 8.52, 39.74], [4.4, 1.68, 39.74], [4.0, 8.06, 39.74], [-4.06, 7.54, 39.74], [2.83, 0.68, 39.74], [5.67, 0.27, 39.74], [1.9, 1.32, 38.1], [2.91, 4.11, 38.1], [5.95, 3.7, 38.1], [9.96, 1.68, 38.1], [1.22, 3.25, 38.1], [4.28, 2.73, 38.1], [8.39, 0.68, 38.1], [0.12, 0.27, 38.1], [4.68, 6.13, 36.46], [5.69, 8.92, 36.46], [-2.39, 8.52, 36.46], [4.4, 1.68, 36.46], [4.0, 8.06, 36.46], [-4.06, 7.54, 36.46], [2.83, 0.68, 36.46], [5.67, 0.27, 36.46], [1.9, 1.32, 34.82], [2.91, 4.11, 34.82], [5.95, 3.7, 34.82], [9.96, 1.68, 34.82], [1.22, 3.25, 34.82], [4.28, 2.73, 34.82], [8.39, 0.68, 34.82], [0.12, 0.27, 34.82], [4.68, 6.13, 33.18], [5.69, 8.92, 33.18], [-2.39, 8.52, 33.18], [4.4, 1.68, 33.18], [4.0, 8.06, 33.18], [-4.06, 7.54, 33.18], [2.83, 0.68, 33.18], [5.67, 0.27, 33.18], [1.96, 1.32, 31.48], [2.93, 4.11, 31.55], [5.93, 3.69, 31.56], [9.97, 1.68, 31.56], [1.23, 3.25, 31.54], [4.26, 2.7, 31.53], [8.4, 0.67, 31.54], [0.16, 0.3, 31.57], [4.78, 6.09, 29.82], [5.75, 8.94, 29.95], [-2.42, 8.47, 29.9], [4.41, 1.66, 29.89], [4.09, 8.01, 30.0], [-4.07, 7.48, 29.89], [2.84, 0.66, 29.77], [5.73, 0.3, 29.94], [2.12, 1.35, 27.99], [2.91, 4.14, 28.27], [5.93, 3.62, 28.28], [10.08, 1.71, 28.33], [1.25, 3.23, 28.3], [4.27, 2.68, 28.23], [8.58, 0.6, 28.4], [0.27, 0.37, 28.38], [4.57, 6.03, 26.45], [5.67, 8.85, 26.94], [-2.21, 8.58, 26.73], [5.01, 1.53, 26.66], [3.99, 8.03, 26.8], [-3.92, 7.8, 26.77], [3.21, 0.78, 26.2], [0.34, 9.5, 26.73], [-0.78, 6.06, 44.86], [0.12, 8.69, 44.28], [3.01, 8.62, 44.44], [7.28, 6.28, 44.42], [-1.49, 7.95, 44.57], [1.53, 7.58, 44.53], [5.68, 5.55, 44.83], [-2.49, 5.11, 44.55], [7.51, 1.36, 43.15], [8.54, 4.12, 43.01], [0.39, 3.65, 43.02], [1.62, 6.47, 43.0], [6.82, 3.29, 43.0], [-1.28, 2.69, 42.99], [0.06, 5.47, 43.11], [2.94, 5.13, 42.95], [-0.85, 6.12, 41.42], [0.14, 8.92, 41.33], [3.17, 8.52, 41.37], [7.18, 6.48, 41.34], [-1.55, 8.06, 41.37], [1.5, 7.53, 41.37], [5.59, 5.5, 41.43], [-2.64, 5.09, 41.35], [7.46, 1.32, 39.74], [8.47, 4.11, 39.74], [0.39, 3.7, 39.74], [1.62, 6.5, 39.74], [6.78, 3.25, 39.74], [-1.28, 2.73, 39.74], [0.05, 5.5, 39.74], [2.89, 5.09, 39.74], [-0.88, 6.13, 38.1], [0.13, 8.92, 38.1], [3.17, 8.52, 38.1], [7.18, 6.5, 38.1], [-1.56, 8.06, 38.1], [1.5, 7.54, 38.1], [5.61, 5.5, 38.1], [-2.66, 5.09, 38.1], [7.46, 1.32, 36.46], [8.47, 4.11, 36.46], [0.39, 3.7, 36.46], [1.62, 6.5, 36.46], [6.78, 3.25, 36.46], [-1.28, 2.73, 36.46], [0.05, 5.5, 36.46], [2.89, 5.09, 36.46], [-0.88, 6.13, 34.82], [0.13, 8.92, 34.82], [3.17, 8.52, 34.82], [7.18, 6.5, 34.82], [-1.56, 8.06, 34.82], [1.5, 7.54, 34.82], [5.61, 5.5, 34.82], [-2.66, 5.09, 34.82], [7.46, 1.32, 33.18], [8.47, 4.11, 33.18], [0.39, 3.7, 33.18], [1.62, 6.5, 33.18], [6.78, 3.25, 33.18], [-1.28, 2.73, 33.18], [0.05, 5.5, 33.18], [2.89, 5.09, 33.18], [-0.85, 6.14, 31.51], [0.13, 8.93, 31.55], [3.16, 8.49, 31.56], [7.18, 6.49, 31.55], [-1.56, 8.08, 31.54], [1.48, 7.51, 31.54], [5.61, 5.48, 31.53], [-2.64, 5.11, 31.55], [7.51, 1.37, 29.89], [8.47, 4.14, 29.92], [0.39, 3.67, 29.92], [1.62, 6.42, 29.95], [6.77, 3.3, 29.94], [-1.29, 2.74, 29.94], [0.02, 5.46, 29.81], [2.96, 5.08, 29.93], [-0.87, 6.03, 28.08], [0.19, 8.81, 28.43], [3.22, 8.41, 28.43], [7.2, 6.51, 28.16], [-1.48, 7.97, 28.34], [1.53, 7.5, 28.42], [5.64, 5.44, 28.04], [-2.68, 5.05, 28.2], [7.74, 0.84, 26.68], [8.3, 3.79, 26.78], [0.44, 3.76, 26.71], [1.62, 6.7, 26.73], [6.79, 2.67, 26.88], [-1.2, 2.77, 26.69], [0.03, 5.55, 26.17], [2.73, 5.25, 26.78]], "largest_force_eV_per_A": 0.054}, "notes_on_the_results": {"warnings": ["The slab of Tm₂O₂S carries a field, by which its levels are put 0.16 eV higher at the interface than in its middle. The values are less sure for that.", "The joined cell has rearranged, moving an atom of O in Tm₂O₂S by 2.1 Å, and another search could end elsewhere."]}, "run_times": ["structure search with the learned potential PET-MAD and D3 (327 atoms): 993 s on 16 vCPUs (AMD EPYC).", "r²SCAN+rVV10 potentials and edges of a bulk crystal in our DFT code, 2 runs (5 to 8 atoms): 4 to 8 s each on 16 vCPUs (AMD EPYC, Intel Xeon).", "HSE06 band edges of a bulk crystal in our DFT code (5 atoms): 21 s on 16 vCPUs (AMD EPYC).", "HSE06 band edges of a bulk crystal in our DFT code (8 atoms): 8 s on 16 vCPUs (AMD EPYC).", "r²SCAN+rVV10 relaxation of a slab in our DFT code, 3 runs (135 to 327 atoms): 58 to 1,002 s each on 16 vCPUs (AMD EPYC, Intel Xeon).", "r²SCAN+rVV10 single point of a slab in our DFT code, 3 runs (135 to 327 atoms): 16 to 556 s each on 16 vCPUs (AMD EPYC, Intel Xeon)."]}